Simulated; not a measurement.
{"series": "Adsorption of the hydrides of Si, P, S and Cl on hydroxylated monoclinic HfO₂(001), with 7.6 bridging OH per nm², beyond DFT", "what_changes": "the element", "about": "These values are gathered from the members' own records, and the series may have further members that aren't given here. A pair of members is compared in the methods that have both. The methods disagree on it if two put it in opposite orders, each by more than any stated margin, and it's otherwise too close to tell if one is within that margin. Signs are counted likewise. A percentage is null where the mean size is within the margin. Agreement between methods doesn't show that they're right.", "quantities": [{"quantity": "adsorption energy, in eV", "methods_and_checks": ["Plane-wave PAW DFT, with one adsorbate in a periodic slab's cell. A learned potential proposed the poses, r²SCAN+rVV10 relaxed the best, and the other functionals took its lowest structure, which they relaxed again on metals and left as it was elsewhere, so another form may be lower in them. Each value is for the lowest structure found in which the adsorbate stays whole, counted from the clean slab and the free adsorbate, and is negative for binding. A member that reacted in every start, or in effect in its lowest structure, is missing. Reactions weren't searched for and no barrier was calculated, so a member with no remark on a lower product may be only metastable too. Members can also differ in their cell, as each one's coverage shows, and unlike surfaces in their slab's thickness and in how fully they're ended. The methods beyond DFT are single points on r²SCAN+rVV10's structures. The RPA takes the whole slab and PBEsol's orbitals, and rSE adds renormalised single excitations. A CCSD(T)-corrected value is RPA+rSE's on the slab, or failing that r²SCAN+rVV10's, plus CCSD(T)'s difference from it on a capped cluster."], "members": [{"member": "SiH4", "note": "0.9 per nm²; no bond to the surface; in r²SCAN+rVV10 its class is unchecked against measurements; in RPA+rSE its class is unchecked against measurements", "RPA+rSE": -0.32, "RPA": -0.21, "r²SCAN+rVV10": -0.34, "rev-vdW-DF2": -0.27, "RPBE-D3": -0.32, "HSE06-D3": -0.4, "ωB97M-V": -0.37}, {"member": "H2S", "note": "0.9 per nm²; S bonded to the surface's Hf at 2.87 Å, hydrogen-bonded; in r²SCAN+rVV10 its class is unchecked against measurements; in RPA+rSE its class is unchecked against measurements", "RPA+rSE": -0.67, "RPA": -0.5, "r²SCAN+rVV10": -0.67, "rev-vdW-DF2": -0.55, "RPBE-D3": -0.5, "HSE06-D3": -0.69, "ωB97M-V": -0.62}, {"member": "HCl", "note": "0.9 per nm²; hydrogen-bonded; the search also met a lower product of a reaction, at -1.60 eV in r²SCAN+rVV10; in r²SCAN+rVV10 its class is unchecked against measurements; in RPA+rSE its class is unchecked against measurements", "RPA+rSE": -0.31, "RPA": -0.18, "r²SCAN+rVV10": -0.4, "rev-vdW-DF2": -0.34, "RPBE-D3": -0.33, "HSE06-D3": -0.4, "ωB97M-V": -0.31}], "agreement": {"margin": 0.05, "all methods": {"on_each_member's_sign": {"agree": 3, "disagree": 0}, "on_each_pair's_order": {"agree": 2, "disagree": 1}}, "RPA against RPA+rSE": {"on_each_member's_sign": {"agree": 3, "disagree": 0}, "on_each_pair's_order": {"agree": 2, "disagree": 0, "too_close_to_tell": 1}, "mean_difference": 0.137, "mean_absolute_difference_as_percent_of_the_mean_size": 31.5, "mean_absolute_difference_in_changes_between_members_as_percent_of_their_mean_size": 16.7}, "r²SCAN+rVV10 against RPA+rSE": {"on_each_member's_sign": {"agree": 3, "disagree": 0}, "on_each_pair's_order": {"agree": 2, "disagree": 0, "too_close_to_tell": 1}, "mean_difference": -0.0367, "mean_absolute_difference_as_percent_of_the_mean_size": 8.5, "mean_absolute_difference_in_changes_between_members_as_percent_of_their_mean_size": 25.0}, "rev-vdW-DF2 against RPA+rSE": {"on_each_member's_sign": {"agree": 3, "disagree": 0}, "on_each_pair's_order": {"agree": 2, "disagree": 0, "too_close_to_tell": 1}, "mean_difference": 0.0467, "mean_absolute_difference_as_percent_of_the_mean_size": 15.4, "mean_absolute_difference_in_changes_between_members_as_percent_of_their_mean_size": 41.7}, "RPBE-D3 against RPA+rSE": {"on_each_member's_sign": {"agree": 3, "disagree": 0}, "on_each_pair's_order": {"agree": 2, "disagree": 0, "too_close_to_tell": 1}, "mean_difference": 0.05, "mean_absolute_difference_as_percent_of_the_mean_size": 14.6, "mean_absolute_difference_in_changes_between_members_as_percent_of_their_mean_size": 52.8}, "HSE06-D3 against RPA+rSE": {"on_each_member's_sign": {"agree": 3, "disagree": 0}, "on_each_pair's_order": {"agree": 2, "disagree": 0, "too_close_to_tell": 1}, "mean_difference": -0.0633, "mean_absolute_difference_as_percent_of_the_mean_size": 14.6, "mean_absolute_difference_in_changes_between_members_as_percent_of_their_mean_size": 19.4}, "ωB97M-V against RPA+rSE": {"on_each_member's_sign": {"agree": 3, "disagree": 0}, "on_each_pair's_order": {"agree": 2, "disagree": 0, "too_close_to_tell": 1}, "mean_difference": 0.0, "mean_absolute_difference_as_percent_of_the_mean_size": 7.7, "mean_absolute_difference_in_changes_between_members_as_percent_of_their_mean_size": 27.8}}}]}